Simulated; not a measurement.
{"formula": "Ag(AsF6)F", "space_group": "Imma", "property": "a calculation that gave no result", "of": {"calculation": "magnetocrystalline anisotropy", "settings": {"functional": "r2SCAN", "self-consistent": false}}, "method": {"name": "magnetocrystalline anisotropy, for the crystal as relaxed in r²SCAN", "program": "dft"}, "notes": ["The remaining notes are on the crystal's structure and ground state.", "r²SCAN can choose the wrong magnetic order, or give one to a crystal that really has none."], "caution": "The crystal's structure or ground state is in some doubt; see the notes after the results.", "structure": {"cell": {"a": 7.554, "b": 11.202, "c": 6.528}, "sites": [["Ag", "4c", 0.25, 0.25, 0.25], ["As", "4a", 0, 0, 0], ["F", "4e", 0, 0.25, 0.3576], ["F", "8h", 0, 0.0011, 0.262], ["F", "16j", 0.1646, 0.1112, 0.9983]], "relaxed_in": "r²SCAN", "starting_structure": "a guess, made by putting other elements into another crystal's structure, and relaxing or resizing it with learned potentials"}, "ground_state": {"method": "r²SCAN", "program": "dft", "energy_above_hull_meV_per_atom": 0, "magnetic_order": "antiferromagnetic"}, "notes_on_the_results": {"notes": ["The anisotropy is not settled, since the spins' response to spin–orbit coupling could not be solved in second variation. Self-consistent runs, which don't need that response, weren't made.", "The remaining notes are on the crystal's structure and ground state.", "Without a U, the gap in r²SCAN of a compound with moments on an open d shell can be several times too narrow."]}, "run_times": {"this_calculation": ["r²SCAN single point with force-theorem magnetic anisotropy, stopped by an error (18 atoms, 36 k-points, spin-polarised): 36 s on 16 vCPUs (AMD EPYC).", "r²SCAN single point (18 atoms, 36 k-points, spin-polarised): 62 s on 4 vCPUs (AMD EPYC).", "pymatgen, Ewald sums of magnetic dipoles: 1 s on 4 vCPUs (AMD EPYC).", "Together these used 14 vCPU-minutes."]}}